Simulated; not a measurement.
{"property": "energy of slip along a plane", "host": "NbP", "host_structure": "NbAs-type", "slip": "slip by [0 1 0] on (0 0 1)", "series": ["The slip by [0 1 0] on (0 0 1) in NbAs-type crystals", "Slip in NbAs-type NbP"], "definition": "It's the generalised stacking-fault energy: the excess over the perfect crystal, for each unit of area, as the crystal above a plane slips on that below. Its highest value is the unstable fault energy, and isn't a dislocation's Peierls barrier. On the straight path the atoms and the cell relax only along the normal. Its second half mirrors its first. On the free path they also relax sideways, at right angles to the vector. No atom relaxes along the vector, and the plane keeps its smallest cell, so a lower route may exist. This slip was chosen for its wide gap and short vector, and needn't be one that the crystal uses. Where the plane has unlike gaps between its layers of atoms, the curve is for one of them, which the structure shows.", "method": "r²SCAN, with plane waves and PAW, in a leaning periodic cell of 16 atoms with no vacuum, and one slip plane in its 23 Å. The learned potential PET-MAD mapped 143 shifts, up to 1.2 Å to either side of the straight path, in each of 2 gaps between atomic planes, and chose the gap. Its lowest route gave the free path's starts. The plane waves faded out smoothly about a cutoff of 330 eV, with Gaussian smearing of 0.2 eV, and energies are taken to zero width. It was relaxed on 10×10×1 k-points, and its energy is on 17×17×2 (generalised). The DFT code's search for lower electronic states ran on each final structure, and included magnetic ones. PBEsol, RPBE and LDA repeated the highest points as single points on r²SCAN's structures, at 300, 300 and 300 eV. The structures were scaled by 0.992 for PBEsol, 1.006 for RPBE and 0.987 for LDA, which brings the pure host to that functional's own volume. There is no spin–orbit coupling, and no vibration or temperature. Neighbours are listed out to 3.10 Å, or to 1.22 times the nearest one's distance if that is more.", "known_errors": "The energy of slip hasn't been checked against measurements. Cells half as long again moved six curves' tops by 0.3% on average. A search on a wider grid, with about four times the points, found no lower unbroken path for any of 20 curves drawn at random.", "geometry_r2SCAN": {"vector_in_the_printed_cells_ang": [-3.34, 0.0, 0.0], "its_length_ang": 3.34, "gap_between_the_atomic_planes_ang": 1.913}, "straight_path": {"highest_energy_mJ_per_m2": {"r2SCAN": 2255, "PBEsol": 2128, "RPBE": 2039, "LDA": 2173}, "agreement": "The methods agree on the sign. They span 216, or 10% of their mean size.", "its_share_of_the_vector": 0.5, "steepest_slope_r2SCAN_GPa": 22.02, "curve_r2SCAN": {"share_of_the_vector": [0.083, 0.167, 0.25, 0.333, 0.417, 0.5], "energy_mJ_per_m2": [120, 482, 1038, 1632, 2091, 2255], "restoring_stress_GPa": [8.66, 16.88, 21.42, 19.45, 11.55, 0.0], "expansion_along_the_normal_ang": [0.01, 0.04, 0.08, 0.13, 0.16, 0.17], "shortest_distance_across_the_plane_ang": ["Nb–P 2.55", "Nb–P 2.59", "Nb–P 2.67", "Nb–P 2.76", "Nb–P 2.88", "P–P 2.90"]}, "at_the_highest_point_r2SCAN": {"on_the_coarser_mesh_mJ_per_m2": 2248, "nearest_inequivalent_atoms": [{"element": "Nb", "height_ang": -3.84, "neighbours_ang": "2 P at 2.514, 4 P at 2.551", "bader_charge_e": 1.25}, {"element": "P", "height_ang": -1.96, "neighbours_ang": "2 Nb at 2.514, 4 Nb at 2.574, 1 P at 2.902", "bader_charge_e": -1.25}, {"element": "Nb", "height_ang": -0.94, "neighbours_ang": "4 P at 2.574, 1 Nb at 2.985, 4 P at 3.017", "bader_charge_e": 1.2}, {"element": "P", "height_ang": 0.94, "neighbours_ang": "4 Nb at 2.609, 1 P at 2.902, 4 Nb at 3.017", "bader_charge_e": -1.15}, {"element": "Nb", "height_ang": 2.05, "neighbours_ang": "2 P at 2.530, 4 P at 2.609, 1 Nb at 2.985", "bader_charge_e": 1.19}, {"element": "P", "height_ang": 3.95, "neighbours_ang": "2 Nb at 2.530, 4 Nb at 2.548", "bader_charge_e": -1.25}], "cell_ang": [[3.34, 0.0, 0.0], [0.0, 3.34, 0.0], [-1.67, 0.0, 23.066]], "atoms_ang": ["P 1.670 0.000 0.881", "Nb 0.000 1.670 1.830", "P 1.670 1.670 3.742", "Nb 0.000 0.000 4.696", "P 0.000 1.670 6.596", "Nb 1.670 0.000 7.559", "P 0.000 0.000 9.439", "Nb 1.670 1.670 10.463", "P 0.000 0.000 12.341", "Nb 1.670 1.670 13.448", "P 0.000 1.670 15.349", "Nb 1.670 0.000 16.306", "P 1.670 1.670 18.218", "Nb 0.000 0.000 19.169", "P 1.670 0.000 21.083", "Nb 0.000 1.670 22.032"]}}, "free_path": "It leapt 1.7 Å sideways between two points, past a ridge that wasn't calculated, so it gives no barrier.", "perfect_crystal_r2SCAN": {"space_group": "I4_1md (109)", "unstrained_cell_to_which_the_indices_refer": {"a_ang": 3.34, "b_ang": 3.34, "c_ang": 11.447, "alpha": 90.0, "beta": 90.0, "gamma": 90.0}, "bulk_modulus_at_fixed_shape_and_sites_GPa": 197, "atoms": [{"element": "P", "neighbours_ang": "2 Nb at 2.539, 4 Nb at 2.545", "bader_charge_e": -1.24}, {"element": "Nb", "neighbours_ang": "2 P at 2.539, 4 P at 2.545", "bader_charge_e": 1.24}]}, "run_times": ["r²SCAN relaxation of the perfect crystal, in the DFT code (4 atoms): 102 s on 8 vCPUs (AMD EPYC).", "a search of paths of slip on the learned potential PET-MAD (8 atoms): 36 s on 16 vCPUs (AMD EPYC).", "r²SCAN single points of the perfect crystal, in the DFT code (16 atoms): 116 s on 8 vCPUs (Intel Xeon).", "r²SCAN relaxations and single points along a slip, in the DFT code, 4 runs (16 atoms): 157 to 2,647 s each on 16 vCPUs (AMD EPYC, AMD EPYC 9755, Intel Xeon).", "PBEsol search for the perfect crystal's volume, in the DFT code (4 atoms): 41 s on 8 vCPUs (AMD EPYC).", "PBEsol single points on r²SCAN's structures, in the DFT code (16 atoms): 150 s on 16 vCPUs (AMD EPYC).", "RPBE search for the perfect crystal's volume, in the DFT code (4 atoms): 40 s on 8 vCPUs (AMD EPYC).", "RPBE single points on r²SCAN's structures, in the DFT code (16 atoms): 163 s on 16 vCPUs (AMD EPYC).", "LDA search for the perfect crystal's volume, in the DFT code (4 atoms): 32 s on 8 vCPUs (AMD EPYC).", "LDA single points on r²SCAN's structures, in the DFT code (16 atoms): 262 s on 16 vCPUs (Intel Xeon)."]}